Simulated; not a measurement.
{"formula": "BaCrCoP2", "space_group": "I-4m2", "property": "orbital make-up of the electronic states", "method": {"name": "r²SCAN, with Löwdin's projections of the states", "program": "our DFT code", "known_error": "In our tests on 61 crystals, our DFT code and VASP agreed within 0.05 eV on a centre and 1 point on a share nine times in ten, but another choice of orbitals often changes a share by 10 to 60% of itself, and typically moves a centre by 0.1 eV, or by 0.3 for an early metal's d and 0.7 for a metal's p."}, "notes": ["Our DFT code projects the states on free atoms' orbitals, made orthogonal by Löwdin's method, and our own script averages over energy, so counts and shares are approximate.", "A shell's centre is the mean energy of the middle 80% of its filled states, over all its element's atoms, and its marks are the means around their 10% and 90% points. Its count includes its share of the bonds, so a formally empty shell has one too.", "Energies are from the Fermi level, and states are counted down to −12 eV, or −17 for Ba 5p, Cr 3d and P 3p. A shell may have gaps between its marks, so its centre is a mean and needn't be a level. Weight in a distant band can pull a mark far out, and the centre too.", "Densities of states are of both spins, and are converged to about 5%, except beside narrow peaks and in dips. Those at the Fermi level are averaged over about 0.1 eV, so beside a steep edge they take in its tail.", "The rest of the states lies in shells that aren't named, such as most elements' outer s, or in no orbital, as between the atoms. Most metals' empty p shells aren't projected on, so their neighbours' counts and shares take in part of that weight.", "The empty d shell of Ba is projected on for the shares, and not for the counts.", "The d shell of Ba is wide enough to take in part of the neighbours' states, so its weight at the Fermi level can be too high.", "These states are calculated without spin–orbit coupling, which would split Ba 5p.", "The remaining notes are on the crystal's structure and ground state.", "r²SCAN can give a metal moments that are too large, or that the real one lacks, and can choose the wrong order."], "caution": "The crystal's structure or ground state is in some doubt; see the notes after the results.", "values": {"filled_shells": {"Ba 5p": {"electrons_per_atom": 6.0, "centre_eV": -13.85, "lower_mark_eV": -14.3, "upper_mark_eV": -12.9}, "Cr 3d": {"electrons_per_atom": 5.2, "centre_eV": -2.23, "lower_mark_eV": -5.2, "upper_mark_eV": -0.5}, "Co 3d": {"electrons_per_atom": 7.9, "centre_eV": -1.95, "lower_mark_eV": -4.0, "upper_mark_eV": -0.4}, "P 3p": {"electrons_per_atom": 4.2, "centre_eV": -3.58, "lower_mark_eV": -5.1, "upper_mark_eV": -1.2}}, "states_at_the_fermi_level_per_eV_per_atom": 0.4, "mean_states_per_eV_per_atom_in_ranges_from_the_fermi_level": {"−1.5 to 0 eV": 0.88, "−0.3 to 0 eV": 0.54, "0 to 0.3 eV": 0.25, "0 to 1.5 eV": 0.56}, "shares_at_the_fermi_level_percent": {"Co 3d": 49, "Cr 3d": 23, "P 3p": 18, "Ba 5d": 5, "the rest": 5}, "states_at_the_fermi_level_per_eV_per_atom_of_its_element": {"Ba 5d": 0.11, "Cr 3d": 0.46, "Co 3d": 0.98, "P 3p": 0.18}}, "structure": {"cell": {"a": 3.908, "c": 12.622}, "sites": [["Ba", "2a", 0, 0, 0], ["Cr", "2c", 0, 0.5, 0.25], ["Co", "2d", 0, 0.5, 0.75], ["P", "4e", 0, 0, 0.3455]], "relaxed_in": "r²SCAN", "starting_structure": "a guess, made by putting other elements into another crystal's structure, and relaxing or resizing it with learned potentials"}, "ground_state": {"method": "r²SCAN", "program": "our DFT code", "energy_above_hull_meV_per_atom": 0, "magnetic_order": "ferrimagnetic", "kind_of_order_is_decided_in_this_method": false}, "notes_on_the_results": {"notes": ["Within 1.5 eV of the Fermi level the density of states, per eV and atom and averaged over about 0.1 eV, is highest (1.30) at −0.65 eV. It stays above half of that from −2.28 to −0.23 eV, which reaches beyond those 1.5 eV. Within 1.5 eV of the Fermi level it is lowest (0.17) at +0.30 eV.", "The remaining notes are on the crystal's structure and ground state.", "The magnetic order is undecided, since the lowest states are too close to rank with confidence."]}, "run_times": {"this_property": ["Our DFT code, r²SCAN single point with density of states, 2 runs (5 atoms, 10×10×10 k-mesh, 18×18×18 k-mesh for the density of states, spin-polarised): 33 to 46 s each on 16 vCPUs (AMD EPYC).", "Of these, the runs added for the analysis of the shells (methods run: r²SCAN) used 12 vCPU-minutes.", "Of these, the runs added for the analysis of the Fermi level (methods run: r²SCAN) used 8.8 vCPU-minutes.", "A calculation may also rest on runs that weren't added for it."]}}